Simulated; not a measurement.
{"series": "Wet etching by HF₂⁻, with 3 further water molecules: Ge–H, with F or GeH₃ on the centre", "what_changes": "the number of GeH₃ groups on the centre", "about": "These values are gathered from the members' own records, and the series may have further members that aren't given here. A pair of members is compared in the methods that have both. The methods disagree on it if two put it in opposite orders, each by more than any stated margin, and it's otherwise too close to tell if one is within that margin. Signs are counted likewise. A percentage is null where the mean size is within the margin. Agreement between methods doesn't show that they're right.", "quantities": [{"quantity": "the free-energy barrier at 25 °C, in kJ/mol, as the largest rise from the separate reactants, their complex or an intermediate", "methods_and_checks": ["Each cluster is a free molecule, whose name gives the bond that breaks after a dash, or as atoms 1 and 2 of its SMILES, and one step's rate isn't a film's etch rate. The functionals' values are def2-TZVPD single points by PySCF 2.15.1, in SMD water unless another continuum is named, on B3LYP-D4's structures, which a learned potential proposed, and with B3LYP-D4's vibrations. Any CCSD(T) is Psi4 1.11's DLPNO, with MP2's correction to the basis limit and ωB97M-V's solvation. The separate reactants are the cluster alone, and the etchant with its waters, each at 1 mol/L but for water, which is pure. Every method's barrier is along the path whose top is the lowest found by ωB97M-V, though it may start from a minimum beside that path, and every method's highest free energy is on that same path, which needn't be the lowest by the other methods. These calculations missed their check against measurements. ωB97M-V's barriers are 13 kJ/mol (17%) off on average for molecules in water, and order 49 of 53 clearly different pairs rightly, but its differences are about as far off as the measured ones are large. Against films' etch rates it's 27 kJ/mol (30%) off for Si, Ge and their compounds, and 44 (54%) too low for metals' oxides. It orders only 24 of 35 clear pairs of films rightly, and wrongly makes nitride faster than silica in dilute HF, and Ge slower than Si in H₂O₂."], "members": [{"member": "GeF₃–H", "note": "Associative.", "ωB97M-V": 57.0, "PBE0-D3(BJ)": 56.9, "r²SCAN-D4": 44.6, "LC-ωPBE-D3(BJ)": 60.5, "CCSD(T)": 69.9, "ωB97M-V in C-PCM": 51.9}, {"member": "Ge(GeH₃)F₂–H", "note": "Associative.", "ωB97M-V": 118.2, "PBE0-D3(BJ)": 112.6, "r²SCAN-D4": 81.4, "LC-ωPBE-D3(BJ)": 128.6, "ωB97M-V in C-PCM": 104.5}, {"member": "Ge(GeH₃)₂F–H", "note": "Associative.", "ωB97M-V": 128.0, "PBE0-D3(BJ)": 124.3, "r²SCAN-D4": 106.5, "LC-ωPBE-D3(BJ)": 138.5, "ωB97M-V in C-PCM": 126.6}, {"member": "Ge(GeH₃)₃–H", "note": "Direct.", "ωB97M-V": 144.9, "PBE0-D3(BJ)": 143.4, "r²SCAN-D4": 129.0, "LC-ωPBE-D3(BJ)": 153.0, "ωB97M-V in C-PCM": 145.7}], "agreement": {"margin": 4.0, "all methods": {"on_each_member's_sign": {"agree": 4, "disagree": 0}, "on_each_pair's_order": {"agree": 6, "disagree": 0}}, "PBE0-D3(BJ) against ωB97M-V": {"on_each_member's_sign": {"agree": 4, "disagree": 0}, "on_each_pair's_order": {"agree": 6, "disagree": 0}, "mean_difference": -2.73, "mean_absolute_difference_as_percent_of_the_mean_size": 2.4, "mean_absolute_difference_in_changes_between_members_as_percent_of_their_mean_size": 6.8}, "r²SCAN-D4 against ωB97M-V": {"on_each_member's_sign": {"agree": 4, "disagree": 0}, "on_each_pair's_order": {"agree": 6, "disagree": 0}, "mean_difference": -21.6, "mean_absolute_difference_as_percent_of_the_mean_size": 19.3, "mean_absolute_difference_in_changes_between_members_as_percent_of_their_mean_size": 28.8}, "LC-ωPBE-D3(BJ) against ωB97M-V": {"on_each_member's_sign": {"agree": 4, "disagree": 0}, "on_each_pair's_order": {"agree": 6, "disagree": 0}, "mean_difference": 8.12, "mean_absolute_difference_as_percent_of_the_mean_size": 7.3, "mean_absolute_difference_in_changes_between_members_as_percent_of_their_mean_size": 8.5}, "ωB97M-V in C-PCM against ωB97M-V": {"on_each_member's_sign": {"agree": 4, "disagree": 0}, "on_each_pair's_order": {"agree": 6, "disagree": 0}, "mean_difference": -4.85, "mean_absolute_difference_as_percent_of_the_mean_size": 4.7, "mean_absolute_difference_in_changes_between_members_as_percent_of_their_mean_size": 17.3}}}, {"quantity": "the path's highest free energy above the separate reactants at 25 °C, in kJ/mol", "methods_and_checks": ["Each cluster is a free molecule, whose name gives the bond that breaks after a dash, or as atoms 1 and 2 of its SMILES, and one step's rate isn't a film's etch rate. The functionals' values are def2-TZVPD single points by PySCF 2.15.1, in SMD water unless another continuum is named, on B3LYP-D4's structures, which a learned potential proposed, and with B3LYP-D4's vibrations. Any CCSD(T) is Psi4 1.11's DLPNO, with MP2's correction to the basis limit and ωB97M-V's solvation. The separate reactants are the cluster alone, and the etchant with its waters, each at 1 mol/L but for water, which is pure. Every method's barrier is along the path whose top is the lowest found by ωB97M-V, though it may start from a minimum beside that path, and every method's highest free energy is on that same path, which needn't be the lowest by the other methods. These calculations missed their check against measurements. ωB97M-V's barriers are 13 kJ/mol (17%) off on average for molecules in water, and order 49 of 53 clearly different pairs rightly, but its differences are about as far off as the measured ones are large. Against films' etch rates it's 27 kJ/mol (30%) off for Si, Ge and their compounds, and 44 (54%) too low for metals' oxides. It orders only 24 of 35 clear pairs of films rightly, and wrongly makes nitride faster than silica in dilute HF, and Ge slower than Si in H₂O₂."], "members": [{"member": "GeF₃–H", "ωB97M-V": 44.9, "PBE0-D3(BJ)": 46.9, "r²SCAN-D4": 35.7, "LC-ωPBE-D3(BJ)": 56.3, "CCSD(T)": 69.9, "ωB97M-V in C-PCM": 42.9}, {"member": "Ge(GeH₃)F₂–H", "ωB97M-V": 118.2, "PBE0-D3(BJ)": 112.6, "r²SCAN-D4": 81.4, "LC-ωPBE-D3(BJ)": 128.6, "ωB97M-V in C-PCM": 104.5}, {"member": "Ge(GeH₃)₂F–H", "ωB97M-V": 128.0, "PBE0-D3(BJ)": 124.3, "r²SCAN-D4": 106.5, "LC-ωPBE-D3(BJ)": 138.5, "ωB97M-V in C-PCM": 126.6}, {"member": "Ge(GeH₃)₃–H", "ωB97M-V": 144.9, "PBE0-D3(BJ)": 143.4, "r²SCAN-D4": 129.0, "LC-ωPBE-D3(BJ)": 153.0, "ωB97M-V in C-PCM": 145.7}], "agreement": {"margin": 4.0, "all methods": {"on_each_member's_sign": {"agree": 4, "disagree": 0}, "on_each_pair's_order": {"agree": 6, "disagree": 0}}, "PBE0-D3(BJ) against ωB97M-V": {"on_each_member's_sign": {"agree": 4, "disagree": 0}, "on_each_pair's_order": {"agree": 6, "disagree": 0}, "mean_difference": -2.2, "mean_absolute_difference_as_percent_of_the_mean_size": 2.9, "mean_absolute_difference_in_changes_between_members_as_percent_of_their_mean_size": 8.1}, "r²SCAN-D4 against ωB97M-V": {"on_each_member's_sign": {"agree": 4, "disagree": 0}, "on_each_pair's_order": {"agree": 6, "disagree": 0}, "mean_difference": -20.9, "mean_absolute_difference_as_percent_of_the_mean_size": 19.1, "mean_absolute_difference_in_changes_between_members_as_percent_of_their_mean_size": 28.5}, "LC-ωPBE-D3(BJ) against ωB97M-V": {"on_each_member's_sign": {"agree": 4, "disagree": 0}, "on_each_pair's_order": {"agree": 6, "disagree": 0}, "mean_difference": 10.1, "mean_absolute_difference_as_percent_of_the_mean_size": 9.3, "mean_absolute_difference_in_changes_between_members_as_percent_of_their_mean_size": 3.2}, "ωB97M-V in C-PCM against ωB97M-V": {"on_each_member's_sign": {"agree": 4, "disagree": 0}, "on_each_pair's_order": {"agree": 6, "disagree": 0}, "mean_difference": -4.08, "mean_absolute_difference_as_percent_of_the_mean_size": 4.1, "mean_absolute_difference_in_changes_between_members_as_percent_of_their_mean_size": 14.2}}}]}